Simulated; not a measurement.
{"reaction": "MoCl5 + SiH3OSiOSiH3 → Mo(SiCl(OSiH3)2)Cl4", "site": "SiH3OSiOSiH3 stands for a twofold Si, which is a silylene. The surface is silica.", "what": "Insertion. It breaks Mo–Cl, and makes Mo–Si and Si–Cl.", "about": "In area-selective deposition, unwanted growth often starts at a few sites or flaws of the surface that should stay bare. This is one first reaction at such a site, of a precursor, a fragment of one, an inhibitor, a co-reactant or a by-product. The second reactant is a small molecule that stands for one site of a surface, and its other groups only cap the bonds that would go on into the solid. It's free in the gas, so it lacks the solid's stiffness, crowding and neighbouring sites, and a cap that bends round and binds can set a value or a trend. Each molecule is taken as a monomer, though some dimerise, as many of Al's do. The entropies and rates are those of two free molecules, so they don't give a chance of sticking to a surface. The reaction was listed by rule, so the same pair may react faster in another way, and its molecules may never have been made. A complex may be held by a cap, and needn't be the lowest. Formulas show which atoms were joined at the start, and no multiple bonds.", "method": {"program": "PySCF 2.15.1, in Gaussian basis sets with density fitting. Elements beyond Kr have scalar-relativistic core potentials, and lighter ones no relativity.", "search": "The learned potential OrbMol-v2 searched each molecule's shapes, conformers and spins. It sought the path from random guesses with the bonds half made, and by drawing the free molecules together, and followed each saddle down on both sides. Isomers of one complex are taken to interconvert freely.", "structures": "The lowest few forms of each molecule and the lowest path's saddles were relaxed in ωB97X-D3(BJ), in def2-TZVP with def2-SVP on C and H. So were that path's intermediates, and the reactants' complex and the deepest one where the potential binds them by over 34 kJ/mol, in one whole spin. That functional also gave the harmonic vibrations (by finite differences), the dipoles, the Mayer bond orders and the Hirshfeld charges, whose free atoms are spherical, spin-restricted Hartree–Fock ones.", "energies": "Single points on those structures in def2-TZVPD, with no counterpoise correction. ωB97M-V is the main method, and each molecule has the spin that is lowest in it. Open shells are unrestricted, and so is a singlet saddle, pair's complex or molecule with a partly filled d shell, where ωB97X-D3(BJ) finds that lower. Those states were tested for stability only in that functional, from which the others start. The d⁰ molecules of Cr, Ru and Os were tested too, unless a doubt says otherwise, but are taken as open shells only where all four functionals prefer that by 8 kJ/mol or more, since exact exchange favours it. Other singlet molecules are restricted and untested. r²SCAN has no exact exchange, and usually puts barriers too low. Spin–orbit coupling is left out, but for the levels of free O, OH and halogen atoms, which are from separate first-order PBE0 runs in our DFT code.", "thermal_terms": "Ideal gases at 1 bar, of rigid rotors with unscaled harmonic vibrations, each in one conformer. The entropy of modes under about 100 cm⁻¹ is damped by Grimme's formula. All the methods share these terms.", "rates": "Transition-state theory from the free reactants over each saddle, with Eckart's tunnelling. That is in series with their meeting, as hard spheres 5 Å across, and with the products' parting, by detailed balance with such a meeting (or for a single product, with its falling apart at kT/h). They're forward rates, in the limit of high pressure, with any complex in a steady state. An error of 10 kJ/mol changes one eightfold at 300 °C. The shared entropies' error can be tenfold too, and isn't in the spread."}, "known_errors": ["Against measurements on small molecules, ωB97M-V missed three of our five marks. Its reaction enthalpies are off by 7 kJ/mol on average (8%) in 27 cases with no transition metal, which passed, and by 20 (24%) in 14 with one, which missed. Its 16 rates of abstraction are off threefold on average, which passed. Its 12 other rates are off twentyfold, and their changes between like cases by 106%, which missed. The worst are its only two of transition metals: Ti(NMe2)4 with NH3 is ten million times too slow, for no known reason, and Fe(CO)4 with H2, which changes spin, 20,000 times too fast. Its 20 activation energies are off by 7 kJ/mol (42%), which missed. In that order CCSD(T), which lacks that Ti case, is off by 6%, 16%, elevenfold, eightfold and 21%. Four more cases have no calculated rate. Nearly all the rates are of silanes and germanes, and none is of Mo, W, Ru, Rh or Ir, nor of an exchange between centres, a silylation, an addition to an oxo or a transfer of O.", "In 47 random cases with a rate, most of them small, a separate search from other random starts gave one over ten times higher in 1 (2%), by 300,000 times, and over ten times lower in 2.", "DFT refines only the potential's lowest saddle for a stage, unless that fails. ", "No site's model was checked against a measurement on a surface. So a small difference between two sites may be chance."], "molecules": {"MoCl5": {"spin": "doublet", "reacting_bonds": ["Mo–Cl 2.28 Å, order 1.13"], "charges_e": ["Mo +0.65"], "dipole_D": 1.23, "symmetry_number": 2}, "SiH3OSiOSiH3": {"spin": "singlet", "dipole_D": 1.32, "symmetry_number": 2}, "Mo(SiCl(OSiH3)2)Cl4": {"spin": "doublet", "reacting_bonds": ["Mo–Si 2.50 Å, order 0.85", "Si–Cl 2.08 Å, order 0.97"], "charges_e": ["Mo +0.51", "Si +0.41"], "dipole_D": 2.67, "symmetry_number": 1}}, "the_parted_bond_in_the_product": "Mo–Cl 2.78 Å, order 0.34", "reaction_enthalpy_at_298_K_kJ_mol": {"ωB97M-V": -223.7, "PW6B95-D3(BJ)": -223.4, "PBE0-D3(BJ)": -229.3, "r²SCAN-D4": -216.0, "range": "13.3 kJ/mol, 6% of their mean size", "signs": "agree"}, "of_which_zero_point_kJ_mol": 8.9, "reaction_entropy_at_298_K_J_mol_K": -197.7, "ωB97M-V_reaction_free_energy_at_1_bar_kJ_mol": {"100 °C": -149.5, "200 °C": -129.4, "300 °C": -109.4, "400 °C": -89.6}, "paths": [{"whole_spin": "doublet", "tries": 220, "path": "The lowest found. A lower one may exist.", "stages": [{"no_barrier": "On the potential the free reactants can fall together into the product with no barrier. ωB97X-D3(BJ) single points at 27 places on that approach, from +5 to -276 kJ/mol over those molecules in their lowest spins, show none over 4 kJ/mol, though one between two of them wouldn't show, and that functional and basis tend to bind more than ωB97M-V does."}], "lowest_complexes_found": [{"what": "the reactants' complex", "enthalpy_over_the_free_reactants_at_298_K_kJ_mol": {"ωB97M-V": -59.0, "PW6B95-D3(BJ)": -68.7, "PBE0-D3(BJ)": -65.0, "r²SCAN-D4": -62.7, "range": "9.7 kJ/mol, 15% of their mean size", "signs": "agree"}, "entropy_at_298_K_J_mol_K": -195.5, "parting": ["Mo–Cl 2.40 Å, order 0.83"], "forming": ["Mo–Si 3.28 Å, order 0.04", "Si–Cl 2.60 Å, order 0.39"], "other_bonds_between_the_two": ["Mo–O 2.13 Å, order 0.35"], "charge_on_the_first_reactants_atoms_e": 0.06, "spin_on_them": 0.97}]}], "rates": {"no_saddle": "The methods enter only by the reaction's free energy, so their agreement says nothing of the rate's error.", "°C": [100, 200, 300, 400], "log10_rate_constant_cm3_per_molecule_and_s": {"hard spheres": [-9.6, -9.6, -9.5, -9.5]}, "ωB97M-V_log10_chance_per_collision": [0.0, 0.0, 0.0, 0.0], "ωB97M-V_limited_at_300_°C_by": "the reactants' meeting, so this is only a ceiling, and the need to line up can make the real rate far lower"}, "doubts": ["Some of these results are doubtful; see the notes after them."], "notes_on_the_results": {"doubts": ["In the product the new group has bent back and binds the metal again (Mo–Cl 2.78 Å, order 0.34), which lowers its enthalpy and entropy. A surface may not allow that, unless it's by a neighbouring group of the site itself.", "In the product an atom bridges the metal and a Si (Si–Cl 2.08 Å, order 0.97), which its formula doesn't show."]}, "run_times": ["search over shapes, conformers and spins, with the learned potential OrbMol-v2, 3 runs (6 to 17 atoms): 19 to 121 s each on 4 vCPUs (AMD EPYC, Intel Xeon).", "ωB97X-D3(BJ) relaxations and vibrations, and single points in four functionals, in PySCF (6 atoms): 1,621 s on 16 vCPUs (AMD EPYC).", "ωB97X-D3(BJ) relaxations and vibrations, and single points in four functionals, in PySCF (11 atoms): 578 s on 8 vCPUs (AMD EPYC).", "ωB97X-D3(BJ) relaxations and vibrations, and single points in four functionals, in PySCF (17 atoms): 4,166 s on 32 vCPUs (AMD EPYC).", "search for a reaction's path, with the learned potential OrbMol-v2 (17 atoms): 920 s on 16 vCPUs (AMD EPYC).", "ωB97X-D3(BJ) single points along a path, in PySCF (17 atoms): 6,406 s on 32 vCPUs (Intel Xeon).", "ωB97X-D3(BJ) relaxation of a complex, its vibrations, and single points in four functionals, in PySCF (17 atoms): 8,748 s on 32 vCPUs (AMD EPYC)."]}